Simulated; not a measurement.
{"reaction": "Ir(acac)(CO)2 + HI → IrH(acac)I(CO)2", "what": "Oxidative addition in the gas: the metal inserts into the I–H bond of HI.", "abbreviations": {"acac": "acetylacetonate, C5H7O2"}, "about": "One reaction of two uncharged molecules in the gas. The first is a precursor for atomic layer or chemical vapour deposition, a fragment of one or the product of its earlier exchanges, and the other a co-reactant, etchant, by-product or radical that it may meet. Such reactions run where doses overlap, and are only analogues of those on a surface. The reaction was listed by rule, so the same pair may react faster in another way, and its molecules may never have been made. Each is taken as a monomer, though some, such as BH3 and many of Al's, dimerise. Formulas show which atoms are joined, and no multiple bonds.", "method": {"program": "PySCF 2.15.1, in Gaussian basis sets with density fitting. Elements beyond Kr have scalar-relativistic core potentials, and lighter ones no relativity.", "search": "The learned potential OrbMol-v2 searched each molecule's shapes, conformers and spins. It sought the path from random guesses with the bonds half made, and by drawing the free molecules together, and followed each saddle down on both sides. Isomers of one complex are taken to interconvert freely.", "structures": "The lowest few forms of each molecule and the lowest path's saddles were relaxed in ωB97X-D3(BJ), in def2-TZVP with def2-SVP on C and H. So were that path's intermediates, and the reactants' complex and the deepest one where the potential binds them by over 34 kJ/mol, in one whole spin. That functional also gave the harmonic vibrations (by finite differences), the dipoles, the Mayer bond orders and the Hirshfeld charges, whose free atoms are spherical, spin-restricted Hartree–Fock ones.", "energies": "Single points on those structures in def2-TZVPD, with no counterpoise correction. ωB97M-V is the main method, and each molecule has the spin that is lowest in it. Open shells are unrestricted, and so is a singlet saddle, pair's complex or molecule with a partly filled d shell, where ωB97X-D3(BJ) finds that lower. Those states were tested for stability only in that functional, from which the others start. The d⁰ molecules of Cr, Ru and Os were tested too, unless a doubt says otherwise, but are taken as open shells only where all four functionals prefer that by 8 kJ/mol or more, since exact exchange favours it. Other singlet molecules are restricted and untested. r²SCAN has no exact exchange, and usually puts barriers too low. Spin–orbit coupling is left out, but for the levels of free O, OH and halogen atoms, which are from separate first-order PBE0 runs in our DFT code.", "thermal_terms": "Ideal gases at 1 bar, of rigid rotors with unscaled harmonic vibrations, each in one conformer. The entropy of modes under about 100 cm⁻¹ is damped by Grimme's formula. All the methods share these terms.", "rates": "Transition-state theory from the free reactants over each saddle, with Eckart's tunnelling. That is in series with their meeting, as hard spheres 5 Å across, and with the products' parting, by detailed balance with such a meeting (or for a single product, with its falling apart at kT/h). They're forward rates, in the limit of high pressure, with any complex in a steady state. An error of 10 kJ/mol changes one eightfold at 300 °C. The shared entropies' error can be tenfold too, and isn't in the spread."}, "known_errors": ["Against measurements on small molecules, ωB97M-V missed three of our five marks. Its reaction enthalpies are off by 7 kJ/mol on average (8%) in 27 cases with no transition metal, which passed, and by 20 (24%) in 14 with one, which missed. Its 16 rates of abstraction are off threefold on average, which passed. Its 12 other rates are off twentyfold, and their changes between like cases by 106%, which missed. The worst are its only two of transition metals: Ti(NMe2)4 with NH3 is ten million times too slow, for no known reason, and Fe(CO)4 with H2, which changes spin, 20,000 times too fast. Its 20 activation energies are off by 7 kJ/mol (42%), which missed. In that order CCSD(T), which lacks that Ti case, is off by 6%, 16%, elevenfold, eightfold and 21%. Four more cases have no calculated rate. Nearly all the rates are of silanes and germanes, and none is of Mo, W, Ru, Rh or Ir, nor of an exchange between centres, a silylation, an addition to an oxo or a transfer of O.", "In 47 random cases with a rate, most of them small, a separate search from other random starts gave one over ten times higher in 1 (2%), by 300,000 times, and over ten times lower in 2.", "DFT refines only the potential's lowest saddle for a stage, unless that fails. "], "molecules": {"Ir(acac)(CO)2": {"spin": "singlet", "charges_e": ["Ir +0.09"], "dipole_D": 4.24, "symmetry_number": 2}, "HI": {"spin": "singlet", "reacting_bonds": ["I–H 1.61 Å, order 0.99"], "charges_e": ["I -0.06"], "dipole_D": 0.51, "symmetry_number": 1}, "IrH(acac)I(CO)2": {"spin": "singlet", "reacting_bonds": ["Ir–I 2.72 Å, order 0.60", "Ir–H 1.59 Å, order 0.79"], "charges_e": ["Ir +0.21"], "dipole_D": 4.42, "symmetry_number": 1}}, "the_parted_bond_in_the_product": "I–H 4.31 Å, order 0.14", "reaction_enthalpy_at_298_K_kJ_mol": {"ωB97M-V": -79.8, "PW6B95-D3(BJ)": -66.7, "PBE0-D3(BJ)": -76.1, "r²SCAN-D4": -77.9, "range": "13.1 kJ/mol, 17% of their mean size", "signs": "agree"}, "of_which_zero_point_kJ_mol": 12.0, "reaction_entropy_at_298_K_J_mol_K": -152.8, "ωB97M-V_reaction_free_energy_at_1_bar_kJ_mol": {"100 °C": -22.2, "200 °C": -6.1, "300 °C": 10.1, "400 °C": 26.2}, "paths": [{"whole_spin": "singlet", "tries": 176, "path": "The lowest found. A lower one may exist.", "stages": [{"imaginary_mode_cm-1": "239i", "enthalpy_over_the_free_reactants_at_298_K_kJ_mol": {"ωB97M-V": 28.6, "PW6B95-D3(BJ)": 25.2, "PBE0-D3(BJ)": 13.6, "r²SCAN-D4": 4.9, "range": "23.7 kJ/mol, 131% of their mean size", "signs": "agree"}, "of_which_zero_point_kJ_mol": 3.2, "entropy_at_298_K_J_mol_K": -147.7, "parting": ["I–H 1.95 Å, order 0.47"], "forming": ["Ir–I 2.96 Å, order 0.42", "Ir–H 1.64 Å, order 0.53"], "charge_on_the_first_reactants_atoms_e": 0.2, "structure_Å": "Ir 0.00 0.00 0.00; C -1.38 -4.07 0.86; H -2.22 -4.09 0.14; H -0.54 -4.60 0.39; H -1.67 -4.59 1.78; C -0.98 -2.64 1.10; O -0.76 -1.97 0.04; C -0.86 -2.16 2.42; H -1.06 -2.87 3.22; C -0.57 -0.85 2.80; C -0.55 -0.48 4.26; H 0.48 -0.20 4.53; H -1.18 0.40 4.42; H -0.88 -1.30 4.90; O -0.31 0.13 2.02; C 0.24 -0.14 -1.86; O 0.38 -0.26 -2.98; C -0.36 1.82 -0.13; O -0.60 2.93 -0.18; I 2.56 -1.35 0.64; H 1.60 0.30 0.22"}]}], "rates": {"°C": [100, 200, 300, 400], "log10_rate_constant_cm3_per_molecule_and_s": {"ωB97M-V": [-18.2, -17.2, -16.6, -16.1], "PW6B95-D3(BJ)": [-17.7, -16.8, -16.3, -15.8], "PBE0-D3(BJ)": [-16.1, -15.6, -15.2, -14.9], "r²SCAN-D4": [-14.9, -14.6, -14.4, -14.3], "range": [3.3, 2.6, 2.2, 1.8]}, "ωB97M-V_log10_chance_per_collision": [-8.5, -7.6, -7.0, -6.6], "ωB97M-V_limited_at_300_°C_by": "a saddle", "ωB97M-V_tunnelling_factor_at_the_highest_saddle": [1.0, 1.0, 1.0, 1.0]}, "doubts": ["A single product has to lose its energy in collisions, so at a reactor's low pressure the rate can be far lower, or the product may fall apart in another way.", "Some of these results are doubtful; see the notes after them."], "notes_on_the_results": {"doubts": ["The product's values are for its lowest isomer, whose new ligands are 175° apart. The path may end in a higher isomer that has them side by side, and no way between the two was sought."]}, "run_times": ["search over shapes, conformers and spins, with the learned potential OrbMol-v2, 3 runs (2 to 21 atoms): 7 to 117 s each on 4 vCPUs (AMD EPYC, Intel Xeon).", "ωB97X-D3(BJ) relaxations and vibrations, and single points in four functionals, in PySCF, 2 runs (19 to 21 atoms): 1,615 to 2,755 s each on 16 vCPUs (AMD EPYC).", "ωB97X-D3(BJ) relaxations and vibrations, and single points in four functionals, in PySCF (2 atoms): 11 s on 4 vCPUs (AMD EPYC).", "search for a reaction's path, with the learned potential OrbMol-v2, 2 runs (21 atoms): 402 to 711 s each on 16 vCPUs (Intel Xeon).", "ωB97X-D3(BJ) saddle search and vibrations, and single points in four functionals, in PySCF (21 atoms): 2,405 s on 16 vCPUs (AMD EPYC)."]}